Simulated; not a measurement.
{"property": "local vibrational modes of a defect", "host": "Hf₀.₅Zr₀.₅O₂ in hafnia's polar orthorhombic form, with Hf and Zr in alternate (001) planes", "formula": "HfZrO4", "defect": "Si on a site of Hf paired with an interstitial O", "symbol": "Si_Hf–O_i", "charge": "-2", "space_group_of_the_host": "Pc", "series": ["Local modes of an interstitial O paired with another defect, in Hf₀.₅Zr₀.₅O₂ in hafnia's polar orthorhombic form, with Hf and Zr in alternate (001) planes", "Local modes of Si_Hf–O_i in Hf₀.₅Zr₀.₅O₂ in hafnia's polar orthorhombic form, with Hf and Zr in alternate (001) planes, by charge", "Local modes of Si_Hf–O_i(-2) across hosts"], "method": "Every value is calculated by DFT, and not measured, in the plane-wave PAW program VASP 6.6.1, and is in the meta-GGA r²SCAN unless it's under another method's name. The cell has 96 sites, on the lattice of r²SCAN in our DFT code, with one mean-value k-point, a cutoff of 500 eV and the PAW files Hf_sv_GW, O_GW_new, Si and Zr_sv_GW. Its charge has a uniform background, and its forces no correction for that. Each run began with a rough one in PBEsol, from neutral atoms, whose mismatch in charge can set off a BRMIX warning there. The form and spin that it starts from were the lowest at this charge in HSE06, in a search of many sites, shapes and spins in our DFT code, on an earlier build, in which this charge is stable for some Fermi levels. That leaves out states whose carrier spreads into the host's bands. Such a search misses a lower form in about 4% of cases. r²SCAN relaxed that start, and moved each light atom (O#2 and Si#1) by ±0.02 Å along three axes. The other force constants began as the perfect supercell's in r²SCAN, with guessed springs for new bonds. Those that a local mode needs were then calculated, by further moves along it, until at least 95% of it lay along calculated moves. That analysis is by our own code. To compare methods, the screened hybrid HSE06 and the GGAs PBEsol and RPBE were each set to relax the defect in that cell, and to move it there along the highest of those modes, up to three (only the highest of a degenerate set), allowing for a small change in their shape. All keep that one lattice. Each method's own would change its values. There is no dispersion term, spin–orbit coupling, temperature or zero-point expansion of the lattice.", "lab_check": "For modes of heavier atoms, r²SCAN passed a check against 45 measured lines in semiconductors, with none in an oxide. It found no mode for one. Its harmonic values of the rest were 2.0% off on average and 9% at worst, and its changes between defects in one host were 8% off, with the right sign in 269 of the 270 that were over 3%. HSE06 was about 2% off, and PBEsol and RPBE 3 to 4% too low. Over both H and heavier atoms, 45 isotope shifts were 4.6% off. Most of the measured lines were read in abstracts, reviews and tables, and no mode in a gap of the host's bands was among them.", "known_error": "In 95 defects in oxides, nitrides and other crystals with wide gaps, a cell of about twice this size changed local modes by 0.5% on average and 2.6% at most, but for one that relaxed otherwise. A 2×2×2 k-mesh changed those of about 120 defects by 0.2% on average and 3% at most. Harder PAW files at 950 eV changed 115 defects' modes by 0.5% on average and 7% at most. Moving every atom changed three defects' by at most 0.2%. A mode near a band's edge can count as local in one cell and not in another, and one can be missed if it's weakly localised, above all in a gap, or if it lies mostly on a displaced neighbour. Under 1,000 cm⁻¹ HSE06's values, which come from its forces, are now and then rough. ", "definitions": "A local mode here lies outside the perfect crystal's phonon bands (over 1% above their top, or in a gap and 2.5% clear of them), and has at least 30% of its kinetic energy on the light atoms and their neighbours. The defect's other atoms may have modes of their own, which are given apart, and only where they were calculated and lie over 2% above the bands. The point group is that of the atoms within about 3 Å of the defect, to 0.05 Å. Modes that it makes degenerate are given as one, at their mean, since the cell's shape and its k-points can split them, and can lower the point group too. Wavenumbers are harmonic unless they're called anharmonic, and are for each element's commonest isotope. Whether a mode shows in infrared absorption or Raman scattering isn't calculated. A light atom's force constants and own wavenumbers are with every other atom held, along its three principal axes, and aren't lines of a spectrum. Its quartiles are those of the wavenumbers among which its kinetic energy along that axis is shared once all atoms move. Inside the host's bands these are rough, since they rest mostly on the perfect crystal's force constants, and are no sharp lines. A small v is a vacancy.", "structure_in_r²SCAN": {"shape": "One O lies between the sites, with 2 Zr at 2.00 to 2.22 Å, 1 Hf at 2.01 Å and 4 O at 2.35 to 2.54 Å. One O lies between the sites, with 2 Zr at 2.03 to 2.05 Å, 1 Hf at 2.22 Å and 4 O at 2.38 to 2.55 Å. One Si lies on a 7-fold site of Hf, with 4 O at 1.65 to 1.70 Å. One O lies between the sites, with 1 Si at 1.65 Å, 1 Hf at 2.22 Å, 1 Zr at 2.24 Å and 8 O at 2.42 to 2.87 Å. A 3-fold site of O is empty, 1.08 Å from the O, 3.93 Å from the O and 2.14 Å from the Si. A 3-fold site of O is empty, 3.63 Å from the O, 1.16 Å from the O and 2.14 Å from the Si. The two empty sites are 2.81 Å apart.", "point_group": "C1", "atoms_Å": {"Si#1": "0.000 0.000 0.000", "O#2": "1.261 -0.783 0.731", "O#3": "-0.836 -1.279 -0.678", "O#4": "0.766 1.007 -1.115", "O#5": "-1.035 0.896 1.012", "Hf#6": "2.518 -2.497 0.086", "Zr#7": "2.199 0.056 2.582", "O#8": "0.314 -0.657 2.951", "O#9": "1.719 -1.606 -1.525", "O#10": "3.201 -1.639 1.973", "O#11": "1.416 1.678 1.453", "O#12": "0.563 -0.930 -3.508", "O#13": "0.988 -3.809 -1.154"}, "largest_force_left_eV/Å": 0.005}, "electrons_in_r²SCAN": {"net_spin_μB": 0, "least_gap_within_one_spin_at_the_k_point_eV": 4.08, "energies_of_other_net_spins_above_it_unrelaxed_eV": {"2 μB": 4.28}}, "top_of_the_host's_phonon_bands_in_r²SCAN": "784 cm⁻¹, from the force constants of a perfect cell of 144 sites. Those lack the long-range field of the longest longitudinal optical waves, which may lie higher, or in a gap. Without that field a gap among the optical bands can also close, and a mode in it then isn't listed.", "local_modes": [{"r²SCAN_wavenumber_cm⁻¹": 862, "degeneracy": 1, "lies": "10% above the host's phonon bands", "motion": "It mainly stretches Si#1–O#2.", "shares_of_its_kinetic_energy": {"O#2": 0.56, "Si#1": 0.24, "O#10": 0.04, "O#9": 0.04, "O#3": 0.03}, "moves_for_a_longest_of_1": {"Si#1": "-0.34 0.33 -0.16", "O#2": "0.73 -0.48 0.49", "O#3": "-0.11 -0.17 -0.09", "O#5": "0.08 -0.05 -0.02", "O#8": "0.09 0.00 -0.04", "O#9": "0.05 -0.17 0.18", "O#10": "-0.22 0.12 -0.11", "O#11": "0.04 -0.03 0.05", "O#12": "-0.03 -0.01 -0.04", "O#13": "0.05 0.04 0.01"}, "changes_of_bonds_with_those_moves": {"Si#1–O#2": 1.48, "O#2–Hf#6": -0.64, "O#2–Zr#7": -0.53, "O#2–O#8": -0.22, "O#2–O#10": -1.26, "O#2–O#11": 0.26, "O#2–O#3": 0.94, "O#2–O#4": 0.81, "Si#1–O#3": 0.23, "Si#1–O#4": -0.14, "Si#1–O#5": -0.37}, "isotopes_in_r²SCAN": [{"change": "¹⁸O in place of ¹⁶O at O#2", "wavenumber_cm⁻¹": 839, "shift_cm⁻¹": -22.5}, {"change": "³⁰Si in place of ²⁸Si at Si#1", "wavenumber_cm⁻¹": 855, "shift_cm⁻¹": -6.7}], "by_method_cm⁻¹": {"r²SCAN": 862, "HSE06": 870, "PBEsol": 833, "RPBE": 837}, "methods'_range_as_%_of_their_mean": 4.4}, {"r²SCAN_wavenumber_cm⁻¹": 829, "degeneracy": 1, "lies": "6% above the host's phonon bands, but so near them that the longest longitudinal optical waves, which the cell lacks, may reach it", "motion": "It mainly stretches O#3–Si#1.", "shares_of_its_kinetic_energy": {"O#3": 0.31, "Si#1": 0.28, "O#4": 0.08, "O#12": 0.06, "O#2": 0.03}, "moves_for_a_longest_of_1": {"Si#1": "0.49 0.51 0.10", "O#2": "-0.22 0.10 -0.17", "O#3": "-0.55 -0.74 -0.39", "O#4": "-0.20 -0.32 0.34", "O#5": "-0.02 -0.06 0.00", "O#8": "-0.11 -0.08 0.06", "O#9": "-0.13 -0.14 0.01", "O#10": "0.10 -0.10 0.01", "O#11": "-0.03 0.01 0.06", "O#12": "-0.07 -0.33 0.27", "O#13": "-0.04 0.11 -0.08"}, "changes_of_bonds_with_those_moves": {"Si#1–O#2": -0.47, "O#2–Hf#6": 0.15, "O#2–Zr#7": 0.19, "O#2–O#8": 0.17, "O#2–O#10": 0.41, "O#2–O#3": 0.55, "O#2–O#4": -0.65, "Si#1–O#3": 1.67, "Si#1–O#4": -0.96}, "isotopes_in_r²SCAN": [{"change": "¹⁸O in place of ¹⁶O at O#2", "wavenumber_cm⁻¹": 826, "shift_cm⁻¹": -3.1}, {"change": "³⁰Si in place of ²⁸Si at Si#1", "wavenumber_cm⁻¹": 822, "shift_cm⁻¹": -7.2}, {"change": "¹⁸O in place of ¹⁶O at O#3", "wavenumber_cm⁻¹": 816, "shift_cm⁻¹": -13.2}], "by_method_cm⁻¹": {"r²SCAN": 829, "HSE06": 839, "PBEsol": 800, "RPBE": 805}, "methods'_range_as_%_of_their_mean": 4.7}, {"r²SCAN_wavenumber_cm⁻¹": 819, "degeneracy": 1, "lies": "4% above the host's phonon bands, but so near them that the longest longitudinal optical waves, which the cell lacks, may reach it", "motion": "It's mostly a motion of other atoms, with under a tenth of its kinetic energy on O#2 and Si#1.", "shares_of_its_kinetic_energy": {"O#9": 0.38, "O#12": 0.16, "O#13": 0.07, "O#4": 0.06, "Si#1": 0.04, "O#3": 0.02}, "moves_for_a_longest_of_1": {"Si#1": "-0.15 0.03 0.21", "O#2": "0.12 0.00 0.19", "O#3": "-0.11 -0.14 -0.14", "O#4": "0.19 0.15 -0.31", "O#5": "0.10 -0.08 -0.08", "O#9": "-0.05 0.63 -0.78", "O#10": "-0.04 0.09 0.04", "O#11": "0.10 0.02 -0.07", "O#12": "0.23 -0.28 0.53", "O#13": "-0.16 -0.36 0.15"}, "changes_of_bonds_with_those_moves": {"Si#1–O#2": 0.21, "O#2–Zr#7": -0.22, "O#2–O#8": -0.16, "O#2–O#9": 0.65, "O#2–O#10": -0.24, "O#2–O#3": 0.4, "O#2–O#4": 0.44, "Si#1–O#3": 0.26, "Si#1–O#4": 0.57, "Si#1–O#5": -0.38}, "isotopes_in_r²SCAN": [{"change": "³⁰Si in place of ²⁸Si at Si#1", "wavenumber_cm⁻¹": 818, "shift_cm⁻¹": -1.1}, {"change": "¹⁸O in place of ¹⁶O at O#9", "wavenumber_cm⁻¹": 806, "shift_cm⁻¹": -13.3}], "by_method_cm⁻¹": {"r²SCAN": 819, "HSE06": 821, "PBEsol": 795, "RPBE": 807}, "methods'_range_as_%_of_their_mean": 3.2}], "modes_above_the_bands_on_the_defect's_other_atoms": [{"r²SCAN_wavenumber_cm⁻¹": 800, "atom_with_the_largest_share": "O (18%), 3.7 Å from the nearest light atom, with Hf at 2.01 Å, Zr at 2.02 Å, Zr at 2.17 Å and O at 2.39 Å"}], "light_atoms_in_r²SCAN": [{"atom": "O#2", "neighbours_Å": {"Si#1": 1.655, "Hf#6": 2.22, "Zr#7": 2.237, "O#8": 2.416, "O#9": 2.445, "O#10": 2.458, "O#11": 2.569, "O#3": 2.575, "O#4": 2.619}, "principal_axes": [{"axis": "-0.71 0.45 -0.54", "force_constant_eV/Å²": 31.9, "own_wavenumber_cm⁻¹": 737, "quartiles_cm⁻¹": [540, 860, 860]}, {"axis": "-0.21 0.59 0.78", "force_constant_eV/Å²": 17.1, "own_wavenumber_cm⁻¹": 540, "quartiles_cm⁻¹": [390, 580, 610]}, {"axis": "0.67 0.67 -0.33", "force_constant_eV/Å²": 6.58, "own_wavenumber_cm⁻¹": 334, "quartiles_cm⁻¹": [150, 220, 440]}]}, {"atom": "Si#1", "neighbours_Å": {"O#2": 1.655, "O#3": 1.672, "O#4": 1.687, "O#5": 1.702}, "principal_axes": [{"axis": "0.00 -0.98 0.22", "force_constant_eV/Å²": 35.8, "own_wavenumber_cm⁻¹": 590, "quartiles_cm⁻¹": [310, 520, 780]}, {"axis": "1.00 -0.01 -0.08", "force_constant_eV/Å²": 34.8, "own_wavenumber_cm⁻¹": 582, "quartiles_cm⁻¹": [280, 540, 780]}, {"axis": "0.08 0.22 0.97", "force_constant_eV/Å²": 30.7, "own_wavenumber_cm⁻¹": 546, "quartiles_cm⁻¹": [300, 450, 730]}]}], "bonds_by_method_Å": {"mean from Si#1 to O#2, O#3, O#4 and O#5": {"r²SCAN": 1.679, "HSE06": 1.674, "PBEsol": 1.693, "RPBE": 1.695}}, "host_crystal": {"primitive_cell_Å": ["0.0000 5.0511 0.0000", "-0.0077 0.0000 5.0781", "5.2654 0.0000 -0.0080"], "supercell_matrices": {"96 sites": [[0, 0, 2], [1, 2, 0], [-2, 0, 1]]}}, "run_times": ["r²SCAN relaxation, force constants and local modes, in VASP, in the small cell (97 atoms): 10,232 s on 16 vCPUs (AMD EPYC).", "HSE06 relaxation and displacements, in VASP, in the small cell (97 atoms): 14,346 s on 32 vCPUs (AMD EPYC).", "PBEsol relaxation and displacements, in VASP, in the small cell (97 atoms): 2,311 s on 16 vCPUs (AMD EPYC).", "RPBE relaxation and displacements, in VASP, in the small cell (97 atoms): 4,531 s on 16 vCPUs (AMD EPYC).", "r²SCAN single point at another spin, in VASP, in the small cell (97 atoms): 814 s on 16 vCPUs (AMD EPYC)."]}